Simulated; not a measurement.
{"material": "Pm-3m SrZrO₃(110) on I-42d CdSiAs₂(101)", "family": "junctions of semiconductors and insulators", "design": {"substrate": "CdSiAs2", "film": "SrZrO3 Pm-3m", "fit": 1}, "method": "One abrupt interface between two stoichiometric slabs in vacuum, at 0 K, with the film strained to the substrate. Indices are on the axes of each space group's standard setting. Each crystal was relaxed beforehand in r²SCAN+rVV10 in VASP. The learned potential PET-MAD ranked its faces and endings, and with D3 chose the arrangement, and but for magnetic metals and some other magnets set the film's thinning and inner displacements and each slab's far face, which DFT holds as they are. r²SCAN+rVV10 in our DFT code (PAW, 480 eV, dipole correction) relaxed up to 6 Å on each side of the interface, and the same atoms of each slab alone, for up to three pairs of endings. The values are those of the pair with the highest work of separation less the cost of its two cuts, which is the potential's less what the bare slabs gain in DFT. Band edges are those of the unstrained bulk crystals in HSE06, plus any spin–orbit shift from r²SCAN in VASP, lined up by the atoms' potentials in each slab's middle, and followed to the interface along any field there.", "check_against_measurements": {"summary": "The valence offsets were compared with published measurements on 103 pairs, whatever face was measured, and the conduction offsets on 40, many of them derived from measured gaps. They were 0.91 and 0.93 eV off (root mean square). Half of the valence offsets were within 0.38 eV, but 19 missed by over 1 eV, and the worst by 3.9 eV. Sorted afterwards, those with a face that is said to be made neutral by a partly filled plane, or with a warning of a field, did no better than predicting no change, and those with a gap of over 6 eV were about 1.2 eV off. The work and the dipole are unchecked. About a fifth of the library was added after this comparison: most of its magnets, ordered alloys and semimetals, every crystal of over 24 atoms, and those with Pr, Nd or a noble gas.", "properties": {"valence offset": {"bar": "missed, with a mean error in a change of 0.92 eV, against a bar of 0.35 and 1.76 for predicting no change", "least_change_taken_as_resolved": "0.95 eV"}, "conduction offset": {"bar": "missed, with a mean error in a change of 0.70 eV, against a bar of 0.35 and 1.42 for predicting no change", "least_change_taken_as_resolved": "0.95 eV"}}}, "known_limit": "Our DFT code often warns that a k-mesh, which is shifted off Γ, lacks the crystal's symmetry. For 107 bulk crystals with that warning, the HSE06 gaps were within 0.1 eV of VASP's. Its effect on the slabs is untested.", "warnings": ["Nothing tests how far the two crystals would react in time, or whether this interface could be grown. Other faces, endings or oxygen contents can give very different values."], "caution": "Some of these results are doubtful; see the notes after them.", "substrate": {"formula": "CdSiAs2", "space_group": "I-42d", "lattice_lengths_A": [5.9, 5.9, 10.918], "face": "(101)", "cells_in_the_ending": 2, "outer_planes_before_relaxing": "Cd, As at 0.6 Å, Cd at 1.3 Å, As₂ at 2.2 Å", "on_the_relaxed_bare_face": "each element's outermost atom lies at a depth of 0.0 Å for As, 0.5 Å for Cd and 2.1 Å for Si", "hse06_gap_eV": 1.45, "r2scan_rvv10_gap_without_spin_orbit_coupling_eV": 1.13, "spin_orbit_coupling_included": true, "bare_ionisation_energy_eV": 5.1, "bare_electron_affinity_eV": 3.65}, "film": {"formula": "SrZrO3", "space_group": "Pm-3m", "lattice_lengths_A": [4.14, 4.14, 4.14], "face": "(110)", "cells_in_the_ending": 1, "outer_planes_before_relaxing": "O, SrZrO at 1.5 Å, O₂ at 2.9 Å (the cut goes through a plane of O₂, and leaves it partly filled, with O)", "on_the_relaxed_bare_face": "each element's outermost atom lies at a depth of 0.0 Å for O, 0.8 Å for Sr and 0.9 Å for Zr", "note": "The lattice lengths are the unstrained crystal's, and the bare levels the strained film's.", "hse06_gap_eV": 4.85, "r2scan_rvv10_gap_without_spin_orbit_coupling_eV": 3.9, "spin_orbit_coupling_included": true, "bare_ionisation_energy_eV": 7.02, "bare_electron_affinity_eV": 2.17}, "fit": "3 cells of SrZrO₃(110) on 2 of CdSiAs₂(101), with [1-10] along [010], in 73.2 Å² and 185 atoms; the film is strained by +0.8% and −0.1% in the plane and −0.2% along its normal", "values": {"valence_offset_eV": -2.41, "conduction_offset_eV": 0.99, "work_of_separation_J_per_m2": 0.69, "shortest_distance_across_A": 2.19, "interface_dipole_eV": -0.49, "alignment": "straddling (type I), with the lower conduction edge in CdSiAs₂ and the higher valence edge in CdSiAs₂"}, "standard_errors": {}, "definitions": {"valence_offset_eV": "The film's valence edge less the substrate's.", "conduction_offset_eV": "The film's conduction edge less the substrate's.", "work_of_separation_J_per_m2": "The energy to part the interface into two relaxed slabs, with the film still strained.", "shortest_distance_across_A": "The shortest distance between an atom of the substrate and one of the film.", "interface_dipole_eV": "How far joining raises the film's levels against the substrate's, from where a common vacuum level puts them."}, "search": ["the learned potential PET-MAD, with D3's dispersion, relaxed 32 placings, and has a work of separation of 0.71 J/m² for this one", "CdSiAs₂(101) is made neutral by a partly filled outer plane, and ends, before relaxing and in 2 cells of its face, in Cd, As at 0.6 Å, Cd at 1.3 Å, As₂ at 2.2 Å", "SrZrO₃ ends, before relaxing and in one cell of its face, in O, SrZrO at 1.5 Å, O₂ at 2.9 Å (the cut goes through a plane of O₂, and leaves it partly filled, with O)"], "other_endings": [], "bonding": "shortest distance across 2.19 Å (O–Cd, the film's atom first); contacts within 1.17 times their covalent radii and 0.7 Å of both atoms' shortest: O–Cd 2.7 per nm² at 2.19–2.25 Å, Zr–As 1.4 per nm² at 3.15 Å, Sr–As 1.4 per nm² at 3.20 Å", "structure": {"cell_A": [[5.9, 0.0, 0.0], [0.0, 12.41, 0.0], [0.0, 0.0, 60.48]], "symbols": "Cd As Cd As As Si Si As As Si Si As As Cd Cd As As Cd Cd As As Si Si As As Si Si As As Cd Cd As As Cd Cd As As Si Si As As Si Si As As Cd Cd As As Cd Cd As As Si Si As As Si Si As As Cd Cd As As Cd Cd As As Si Si As As Si Si As As Cd As Cd O Sr Zr O O O Sr Zr O O O Sr Zr O O O Sr Zr O O O Sr Zr O O O Sr Zr O O O Sr Zr O O O Sr Zr O O O Sr Zr O O O Sr Zr O O O Sr Zr O O O Sr Zr O O O Sr Zr O O O Sr Zr O O O Sr Zr O O O Sr Zr O O O Sr Zr O O O Sr Zr O O O Sr Zr O O O Sr Zr O O O Sr Zr O O", "substrate_atoms": 80, "positions_from_the_learned_potential_A": [[2.83, 5.12, 7.29], [0.9, 6.64, 6.82], [2.5, 8.33, 8.09], [1.25, 10.63, 8.38], [4.67, 3.94, 8.54], [2.62, 12.16, 9.46], [0.03, 5.95, 8.89], [4.63, 7.86, 9.58], [1.67, 1.82, 9.3], [5.86, 9.78, 10.19], [3.01, 3.57, 10.22], [4.48, 11.65, 10.71], [1.49, 5.36, 10.69], [0.1, 1.31, 11.43], [2.93, 7.39, 11.55], [1.22, 9.31, 12.15], [4.2, 3.09, 12.19], [2.95, 11.2, 12.81], [0.0, 4.99, 12.81], [1.48, 0.8, 13.67], [4.42, 7.01, 13.67], [2.95, 2.59, 14.11], [0.0, 8.8, 14.11], [4.66, 10.7, 14.76], [1.71, 4.5, 14.76], [0.0, 0.19, 15.4], [2.95, 6.4, 15.4], [4.42, 1.98, 15.84], [1.48, 8.19, 15.84], [0.0, 4.0, 16.7], [2.95, 10.2, 16.7], [1.24, 12.1, 17.35], [4.19, 5.9, 17.35], [2.95, 1.59, 18.0], [0.0, 7.8, 18.0], [1.48, 3.61, 18.86], [4.42, 9.81, 18.86], [2.95, 5.4, 19.3], [0.0, 11.6, 19.3], [4.66, 1.09, 19.95], [1.71, 7.3, 19.95], [0.0, 3.0, 20.6], [2.95, 9.2, 20.6], [4.42, 4.79, 21.03], [1.48, 10.99, 21.03], [0.0, 6.8, 21.89], [2.95, 0.6, 21.89], [1.24, 2.5, 22.54], [4.19, 8.7, 22.54], [2.95, 4.4, 23.19], [0.0, 10.6, 23.19], [1.48, 6.41, 24.05], [4.42, 0.21, 24.05], [2.95, 8.2, 24.49], [0.0, 2.0, 24.49], [4.66, 3.9, 25.14], [1.71, 10.1, 25.14], [0.0, 5.8, 25.79], [2.95, 12.01, 25.79], [4.42, 7.59, 26.23], [1.48, 1.38, 26.23], [0.0, 9.61, 27.08], [2.95, 3.4, 27.08], [1.26, 5.33, 27.69], [4.15, 11.48, 27.76], [3.07, 7.1, 28.5], [5.9, 0.95, 28.35], [1.51, 9.16, 29.22], [4.49, 3.0, 29.15], [2.9, 11.03, 29.74], [0.06, 4.83, 29.63], [4.63, 6.56, 30.64], [1.63, 0.5, 30.34], [5.58, 8.63, 30.49], [2.98, 2.43, 30.88], [4.19, 10.17, 31.55], [1.79, 4.47, 31.2], [5.76, 12.23, 32.21], [3.91, 1.74, 32.92], [0.07, 3.16, 32.45], [0.96, 11.46, 53.66], [2.13, 9.39, 52.81], [5.16, 11.46, 52.75], [4.7, 9.39, 52.96], [3.17, 11.46, 51.59], [0.14, 11.46, 50.99], [5.11, 9.39, 49.71], [2.03, 11.46, 49.92], [1.89, 9.39, 49.87], [0.52, 11.46, 48.41], [3.47, 11.46, 48.41], [2.0, 9.39, 46.95], [4.95, 11.46, 46.95], [4.95, 9.39, 46.95], [3.47, 11.46, 45.49], [0.52, 11.46, 45.49], [4.95, 9.39, 44.03], [2.0, 11.46, 44.03], [2.0, 9.39, 44.03], [0.52, 11.46, 42.57], [3.47, 11.46, 42.57], [2.0, 9.39, 41.1], [4.95, 11.46, 41.1], [4.95, 9.39, 41.1], [3.47, 11.46, 39.64], [0.52, 11.46, 39.64], [4.95, 9.3, 38.4], [2.01, 11.42, 38.15], [2.14, 9.38, 38.32], [0.21, 11.06, 37.01], [3.08, 11.46, 36.37], [2.06, 9.41, 35.05], [5.04, 11.41, 35.44], [4.61, 9.37, 35.09], [0.69, 11.54, 34.18], [0.96, 3.19, 53.66], [2.13, 1.12, 52.81], [5.16, 3.19, 52.75], [4.7, 1.12, 52.96], [3.17, 3.19, 51.59], [0.14, 3.18, 50.99], [5.11, 1.12, 49.71], [2.03, 3.19, 49.92], [1.89, 1.12, 49.87], [0.52, 3.18, 48.41], [3.47, 3.18, 48.41], [2.0, 1.12, 46.95], [4.95, 3.18, 46.95], [4.95, 1.12, 46.95], [3.47, 3.18, 45.49], [0.52, 3.18, 45.49], [4.95, 1.12, 44.03], [2.0, 3.18, 44.03], [2.0, 1.12, 44.03], [0.52, 3.18, 42.57], [3.47, 3.18, 42.57], [2.0, 1.12, 41.1], [4.95, 3.18, 41.1], [4.95, 1.12, 41.1], [3.47, 3.18, 39.64], [0.52, 3.18, 39.64], [5.11, 1.18, 38.33], [1.98, 3.23, 38.15], [1.8, 1.11, 38.07], [0.1, 3.46, 37.13], [3.09, 3.18, 36.43], [1.9, 1.13, 35.34], [5.0, 3.21, 35.45], [5.08, 1.09, 35.79], [0.86, 3.2, 34.5], [0.96, 7.32, 53.66], [2.13, 5.26, 52.81], [5.16, 7.32, 52.75], [4.7, 5.25, 52.96], [3.17, 7.32, 51.59], [0.14, 7.32, 50.99], [5.11, 5.25, 49.71], [2.03, 7.32, 49.92], [1.89, 5.25, 49.87], [0.52, 7.32, 48.41], [3.47, 7.32, 48.41], [2.0, 5.25, 46.95], [4.95, 7.32, 46.95], [4.95, 5.25, 46.95], [3.47, 7.32, 45.49], [0.52, 7.32, 45.49], [4.95, 5.25, 44.03], [2.0, 7.32, 44.03], [2.0, 5.25, 44.03], [0.52, 7.32, 42.57], [3.47, 7.32, 42.57], [2.0, 5.25, 41.1], [4.95, 7.32, 41.1], [4.95, 5.25, 41.1], [3.47, 7.32, 39.64], [0.52, 7.32, 39.64], [4.94, 5.33, 38.39], [1.99, 7.33, 38.11], [2.11, 5.27, 38.28], [0.09, 7.34, 37.07], [3.07, 7.35, 36.39], [2.08, 5.28, 35.08], [5.09, 7.33, 35.3], [4.63, 5.27, 35.12], [0.86, 7.36, 34.35]], "relaxed_positions_A": [[2.83, 5.12, 7.29], [0.9, 6.64, 6.82], [2.5, 8.33, 8.09], [1.25, 10.63, 8.38], [4.67, 3.94, 8.54], [2.62, 12.16, 9.46], [0.03, 5.95, 8.89], [4.63, 7.86, 9.58], [1.67, 1.82, 9.3], [5.86, 9.78, 10.19], [3.01, 3.57, 10.22], [4.48, 11.65, 10.71], [1.49, 5.36, 10.69], [0.1, 1.31, 11.43], [2.93, 7.39, 11.55], [1.22, 9.31, 12.15], [4.2, 3.09, 12.19], [2.95, 11.2, 12.81], [0.0, 4.99, 12.81], [1.48, 0.8, 13.67], [4.42, 7.01, 13.67], [2.95, 2.59, 14.11], [0.0, 8.8, 14.11], [4.66, 10.7, 14.76], [1.71, 4.5, 14.76], [0.0, 0.19, 15.4], [2.95, 6.4, 15.4], [4.42, 1.98, 15.84], [1.48, 8.19, 15.84], [0.0, 4.0, 16.7], [2.95, 10.2, 16.7], [1.24, 12.1, 17.35], [4.19, 5.9, 17.35], [2.95, 1.59, 18.0], [0.0, 7.8, 18.0], [1.48, 3.61, 18.86], [4.42, 9.81, 18.86], [2.95, 5.4, 19.3], [0.0, 11.6, 19.3], [4.66, 1.09, 19.95], [1.71, 7.3, 19.95], [0.0, 3.0, 20.6], [2.95, 9.2, 20.6], [4.42, 4.79, 21.03], [1.48, 10.99, 21.03], [0.0, 6.8, 21.89], [2.95, 0.6, 21.89], [1.24, 2.5, 22.54], [4.19, 8.7, 22.54], [2.95, 4.4, 23.19], [0.0, 10.6, 23.19], [1.48, 6.41, 24.05], [4.42, 0.21, 24.05], [2.95, 8.2, 24.49], [0.0, 2.0, 24.49], [4.66, 3.9, 25.14], [1.71, 10.1, 25.14], [0.0, 5.8, 25.79], [2.95, 12.01, 25.79], [4.42, 7.59, 26.23], [1.48, 1.38, 26.23], [0.0, 9.61, 27.08], [2.95, 3.4, 27.08], [1.26, 5.33, 27.69], [4.16, 11.48, 27.76], [3.07, 7.1, 28.49], [5.9, 0.94, 28.35], [1.53, 9.16, 29.23], [4.5, 2.99, 29.15], [2.91, 11.04, 29.73], [0.06, 4.82, 29.64], [4.63, 6.55, 30.62], [1.65, 0.51, 30.34], [5.58, 8.64, 30.46], [2.99, 2.42, 30.88], [4.19, 10.18, 31.54], [1.8, 4.47, 31.22], [5.77, 12.24, 32.2], [3.9, 1.74, 32.92], [0.06, 3.15, 32.46], [0.96, 11.47, 53.67], [2.13, 9.4, 52.82], [5.16, 11.47, 52.76], [4.7, 9.4, 52.96], [3.17, 11.47, 51.6], [0.14, 11.46, 51.0], [5.11, 9.4, 49.72], [2.03, 11.47, 49.93], [1.89, 9.4, 49.88], [0.52, 11.46, 48.42], [3.47, 11.46, 48.42], [1.99, 9.39, 46.96], [4.94, 11.46, 46.96], [4.94, 9.39, 46.96], [3.47, 11.46, 45.49], [0.52, 11.46, 45.49], [4.94, 9.39, 44.03], [1.99, 11.46, 44.03], [1.99, 9.39, 44.03], [0.52, 11.46, 42.57], [3.47, 11.46, 42.57], [1.99, 9.39, 41.11], [4.94, 11.46, 41.11], [4.94, 9.39, 41.11], [3.47, 11.46, 39.65], [0.52, 11.46, 39.65], [4.92, 9.31, 38.4], [2.0, 11.42, 38.16], [2.15, 9.38, 38.34], [0.21, 11.07, 37.03], [3.07, 11.46, 36.37], [2.05, 9.41, 35.03], [5.03, 11.42, 35.45], [4.6, 9.37, 35.11], [0.68, 11.55, 34.19], [0.96, 3.19, 53.67], [2.13, 1.13, 52.82], [5.16, 3.19, 52.76], [4.7, 1.12, 52.96], [3.17, 3.19, 51.6], [0.14, 3.19, 51.0], [5.11, 1.12, 49.72], [2.03, 3.19, 49.93], [1.89, 1.12, 49.88], [0.52, 3.19, 48.42], [3.47, 3.19, 48.42], [1.99, 1.12, 46.96], [4.94, 3.19, 46.96], [4.94, 1.12, 46.96], [3.47, 3.19, 45.49], [0.52, 3.19, 45.49], [4.94, 1.12, 44.03], [1.99, 3.19, 44.03], [1.99, 1.12, 44.03], [0.52, 3.19, 42.57], [3.47, 3.19, 42.57], [1.99, 1.12, 41.11], [4.94, 3.19, 41.11], [4.94, 1.12, 41.11], [3.47, 3.19, 39.65], [0.52, 3.19, 39.65], [5.11, 1.17, 38.34], [1.98, 3.24, 38.16], [1.81, 1.11, 38.09], [0.1, 3.47, 37.15], [3.08, 3.19, 36.43], [1.89, 1.13, 35.34], [5.0, 3.22, 35.48], [5.08, 1.1, 35.82], [0.84, 3.2, 34.5], [0.96, 7.33, 53.67], [2.13, 5.26, 52.82], [5.16, 7.33, 52.76], [4.7, 5.26, 52.96], [3.17, 7.33, 51.6], [0.14, 7.33, 51.0], [5.11, 5.26, 49.72], [2.03, 7.33, 49.93], [1.89, 5.26, 49.88], [0.52, 7.33, 48.42], [3.47, 7.33, 48.42], [1.99, 5.26, 46.96], [4.94, 7.33, 46.96], [4.94, 5.26, 46.96], [3.47, 7.33, 45.49], [0.52, 7.33, 45.49], [4.94, 5.26, 44.03], [1.99, 7.33, 44.03], [1.99, 5.26, 44.03], [0.52, 7.33, 42.57], [3.47, 7.33, 42.57], [1.99, 5.26, 41.11], [4.94, 7.33, 41.11], [4.94, 5.26, 41.11], [3.47, 7.33, 39.65], [0.52, 7.33, 39.65], [4.92, 5.34, 38.39], [1.98, 7.33, 38.12], [2.12, 5.28, 38.32], [0.1, 7.34, 37.08], [3.08, 7.34, 36.4], [2.08, 5.28, 35.03], [5.08, 7.33, 35.31], [4.62, 5.28, 35.13], [0.85, 7.36, 34.35]], "largest_force_eV_per_A": 0.064}, "notes_on_the_results": {"warnings": ["CdSiAs₂'s bare levels, and so the dipole, are those of its partly filled plane, and may be far from a real surface's. So may the line-up, where the crystals hardly bond.", "SrZrO₃'s bare levels, and so the dipole, are those of its partly filled plane, and may be far from a real surface's. So may the line-up, where the crystals hardly bond.", "The joined cell has rearranged, moving an atom of Cd in CdSiAs₂ by 1.3 Å, and another search could end elsewhere."]}, "run_times": ["structure search with the learned potential PET-MAD and D3 (185 atoms): 678 s on 16 vCPUs (AMD EPYC).", "r²SCAN+rVV10 potentials and edges of a bulk crystal in our DFT code, 2 runs (5 to 8 atoms): 4 to 9 s each on 16 vCPUs (AMD EPYC, Intel Xeon).", "HSE06 band edges of a bulk crystal in our DFT code, 2 runs (5 to 8 atoms): 7 to 12 s each on 16 vCPUs (AMD EPYC).", "r²SCAN+rVV10 relaxation of a slab in our DFT code, 3 runs (80 to 185 atoms): 207 to 727 s each on 16 vCPUs (Intel Xeon).", "r²SCAN+rVV10 single point of a slab in our DFT code, 3 runs (80 to 185 atoms): 91 to 401 s each on 16 vCPUs (Intel Xeon)."]}